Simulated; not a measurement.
{"series": "Wet etching of SiH₂(SiH₃)–SiH₃ by HO₂⁻, as an oxidant", "what_changes": "the number of explicit waters", "about": "These values are gathered from the members' own records, and the series may have further members that aren't given here. A pair of members is compared in the methods that have both. The methods disagree on it if two put it in opposite orders, each by more than any stated margin, and it's otherwise too close to tell if one is within that margin. Signs are counted likewise. A percentage is null where the mean size is within the margin. Agreement between methods doesn't show that they're right.", "quantities": [{"quantity": "the free-energy barrier at 25 °C, in kJ/mol, as the largest rise from the separate reactants, their complex or an intermediate", "methods_and_checks": ["Each cluster is a free molecule, whose name gives the bond that breaks after a dash, or as atoms 1 and 2 of its SMILES, and one step's rate isn't a film's etch rate. The functionals' values are def2-TZVPD single points by PySCF 2.15.1, in SMD water unless another continuum is named, on B3LYP-D4's structures, which a learned potential proposed, and with B3LYP-D4's vibrations. Any CCSD(T) is Psi4 1.11's DLPNO, with MP2's correction to the basis limit and ωB97M-V's solvation. The separate reactants are the cluster alone, and the etchant with its waters, each at 1 mol/L but for water, which is pure. Every method's barrier is along the path whose top is the lowest found by ωB97M-V, though it may start from a minimum beside that path, and every method's highest free energy is on that same path, which needn't be the lowest by the other methods. These calculations missed their check against measurements. ωB97M-V's barriers are 13 kJ/mol (17%) off on average for molecules in water, and order 49 of 53 clearly different pairs rightly, but its differences are about as far off as the measured ones are large. Against films' etch rates it's 27 kJ/mol (30%) off for Si, Ge and their compounds, and 44 (54%) too low for metals' oxides. It orders only 24 of 35 clear pairs of films rightly, and wrongly makes nitride faster than silica in dilute HF, and Ge slower than Si in H₂O₂.", {"for": ["no further water molecules", "1 further water molecule"], "about": "The continuum alone hydrates a small ion too weakly, so with few waters the separate reactants lie too high, by tens of kJ/mol where there are none, and the levels above them are too low. The barrier can still be much higher, with so little water to carry a proton or hydrate the group that leaves."}, "In our oxidations by peroxides, ωB97M-V is on average 14 kJ/mol (about 12% of the barrier) above CCSD(T) at 100 highest saddles whose O–O is over 1.7 Å, by up to 49, but on average level with it at 292 shorter ones. So a barrier with a long O–O is probably too high, and its choice between two mechanisms with unlike O–O lengths is unreliable.", "The products' complex is the lowest oxidised form that was found, which may lie further steps beyond the last saddle."], "members": [{"member": "no further water molecules", "note": "Oxidation in several steps.", "ωB97M-V": 30.4, "PBE0-D3(BJ)": 33.6, "LC-ωPBE-D3(BJ)": 45.4, "CCSD(T)": 31.4}, {"member": "1 further water molecule", "note": "Oxidation in several steps.", "ωB97M-V": 36.5, "PBE0-D3(BJ)": 30.6, "r²SCAN-D4": 25.1, "LC-ωPBE-D3(BJ)": 60.7, "CCSD(T)": 31.6, "ωB97M-V in C-PCM": 26.1}, {"member": "2 further water molecules", "note": "Oxidation in several steps. Its record lists a doubt.", "ωB97M-V": 57.7, "PBE0-D3(BJ)": 51.3, "r²SCAN-D4": 32.4, "LC-ωPBE-D3(BJ)": 86.5, "CCSD(T)": 49.3, "ωB97M-V in C-PCM": 46.5}, {"member": "3 further water molecules", "note": "Oxidation in several steps.", "ωB97M-V": 62.1, "PBE0-D3(BJ)": 55.7, "r²SCAN-D4": 40.2, "LC-ωPBE-D3(BJ)": 87.9, "CCSD(T)": 55.9, "ωB97M-V in C-PCM": 55.3}, {"member": "4 further water molecules", "note": "Oxidation in several steps.", "ωB97M-V": 70.7, "PBE0-D3(BJ)": 65.7, "r²SCAN-D4": 49.2, "LC-ωPBE-D3(BJ)": 94.6, "CCSD(T)": 66.2, "ωB97M-V in C-PCM": 63.6}, {"member": "6 further water molecules", "note": "Oxidation in several steps.", "ωB97M-V": 70.4, "PBE0-D3(BJ)": 60.1, "r²SCAN-D4": 42.9, "LC-ωPBE-D3(BJ)": 99.7, "ωB97M-V in C-PCM": 59.6}]}, {"quantity": "the path's highest free energy above the separate reactants at 25 °C, in kJ/mol", "methods_and_checks": ["Each cluster is a free molecule, whose name gives the bond that breaks after a dash, or as atoms 1 and 2 of its SMILES, and one step's rate isn't a film's etch rate. The functionals' values are def2-TZVPD single points by PySCF 2.15.1, in SMD water unless another continuum is named, on B3LYP-D4's structures, which a learned potential proposed, and with B3LYP-D4's vibrations. Any CCSD(T) is Psi4 1.11's DLPNO, with MP2's correction to the basis limit and ωB97M-V's solvation. The separate reactants are the cluster alone, and the etchant with its waters, each at 1 mol/L but for water, which is pure. Every method's barrier is along the path whose top is the lowest found by ωB97M-V, though it may start from a minimum beside that path, and every method's highest free energy is on that same path, which needn't be the lowest by the other methods. These calculations missed their check against measurements. ωB97M-V's barriers are 13 kJ/mol (17%) off on average for molecules in water, and order 49 of 53 clearly different pairs rightly, but its differences are about as far off as the measured ones are large. Against films' etch rates it's 27 kJ/mol (30%) off for Si, Ge and their compounds, and 44 (54%) too low for metals' oxides. It orders only 24 of 35 clear pairs of films rightly, and wrongly makes nitride faster than silica in dilute HF, and Ge slower than Si in H₂O₂.", {"for": ["no further water molecules", "1 further water molecule"], "about": "The continuum alone hydrates a small ion too weakly, so with few waters the separate reactants lie too high, by tens of kJ/mol where there are none, and the levels above them are too low. The barrier can still be much higher, with so little water to carry a proton or hydrate the group that leaves."}, "In our oxidations by peroxides, ωB97M-V is on average 14 kJ/mol (about 12% of the barrier) above CCSD(T) at 100 highest saddles whose O–O is over 1.7 Å, by up to 49, but on average level with it at 292 shorter ones. So a barrier with a long O–O is probably too high, and its choice between two mechanisms with unlike O–O lengths is unreliable.", "The products' complex is the lowest oxidised form that was found, which may lie further steps beyond the last saddle."], "members": [{"member": "no further water molecules", "ωB97M-V": 28.6, "PBE0-D3(BJ)": 31.1, "r²SCAN-D4": 25.7, "LC-ωPBE-D3(BJ)": 44.4, "CCSD(T)": 31.1, "ωB97M-V in C-PCM": 27.9}, {"member": "1 further water molecule", "ωB97M-V": 36.5, "PBE0-D3(BJ)": 30.6, "r²SCAN-D4": 25.1, "LC-ωPBE-D3(BJ)": 60.7, "CCSD(T)": 31.6, "ωB97M-V in C-PCM": 19.3}, {"member": "2 further water molecules", "ωB97M-V": 57.7, "PBE0-D3(BJ)": 51.3, "r²SCAN-D4": 32.4, "LC-ωPBE-D3(BJ)": 86.5, "CCSD(T)": 49.3, "ωB97M-V in C-PCM": 46.5}, {"member": "3 further water molecules", "ωB97M-V": 62.1, "PBE0-D3(BJ)": 55.7, "r²SCAN-D4": 40.2, "LC-ωPBE-D3(BJ)": 87.9, "CCSD(T)": 55.9, "ωB97M-V in C-PCM": 55.3}, {"member": "4 further water molecules", "ωB97M-V": 70.7, "PBE0-D3(BJ)": 65.7, "r²SCAN-D4": 49.2, "LC-ωPBE-D3(BJ)": 94.6, "CCSD(T)": 66.2, "ωB97M-V in C-PCM": 63.6}, {"member": "6 further water molecules", "ωB97M-V": 70.4, "PBE0-D3(BJ)": 60.1, "r²SCAN-D4": 42.9, "LC-ωPBE-D3(BJ)": 99.7, "ωB97M-V in C-PCM": 59.6}], "agreement": {"margin": 4.0, "all methods": {"on_each_member's_sign": {"agree": 6, "disagree": 0}, "on_each_pair's_order": {"agree": 11, "disagree": 2, "too_close_to_tell": 2}}, "PBE0-D3(BJ) against ωB97M-V": {"on_each_member's_sign": {"agree": 6, "disagree": 0}, "on_each_pair's_order": {"agree": 13, "disagree": 0, "too_close_to_tell": 2}, "mean_difference": -5.25, "mean_absolute_difference_as_percent_of_the_mean_size": 11.2, "mean_absolute_difference_in_changes_between_members_as_percent_of_their_mean_size": 21.7}, "r²SCAN-D4 against ωB97M-V": {"on_each_member's_sign": {"agree": 6, "disagree": 0}, "on_each_pair's_order": {"agree": 12, "disagree": 0, "too_close_to_tell": 3}, "mean_difference": -18.4, "mean_absolute_difference_as_percent_of_the_mean_size": 33.9, "mean_absolute_difference_in_changes_between_members_as_percent_of_their_mean_size": 52.1}, "LC-ωPBE-D3(BJ) against ωB97M-V": {"on_each_member's_sign": {"agree": 6, "disagree": 0}, "on_each_pair's_order": {"agree": 13, "disagree": 0, "too_close_to_tell": 2}, "mean_difference": 24.6, "mean_absolute_difference_as_percent_of_the_mean_size": 45.3, "mean_absolute_difference_in_changes_between_members_as_percent_of_their_mean_size": 26.5}, "ωB97M-V in C-PCM against ωB97M-V": {"on_each_member's_sign": {"agree": 6, "disagree": 0}, "on_each_pair's_order": {"agree": 13, "disagree": 1, "too_close_to_tell": 1}, "mean_difference": -8.97, "mean_absolute_difference_as_percent_of_the_mean_size": 16.5, "mean_absolute_difference_in_changes_between_members_as_percent_of_their_mean_size": 31.4}, "CCSD(T) against ωB97M-V": {"on_each_member's_sign": {"agree": 5, "disagree": 0}, "on_each_pair's_order": {"agree": 9, "disagree": 0, "too_close_to_tell": 1}, "mean_difference": -4.3, "mean_absolute_difference_as_percent_of_the_mean_size": 10.4, "mean_absolute_difference_in_changes_between_members_as_percent_of_their_mean_size": 21.4}}}]}